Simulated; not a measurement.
{"series": "The size of N on a site of Si in crystals with a gap, at the charge +1", "what_changes": "the host", "about": "These values are gathered from the members' own records, and the series may have further members that aren't given here. A pair of members is compared in the methods that have both. The methods disagree on it if two put it in opposite orders, each by more than any stated margin, and it's otherwise too close to tell if one is within that margin. Signs are counted likewise. A percentage is null where the mean size is within the margin. Agreement between methods doesn't show that they're right.", "quantities": [{"quantity": "the relaxation volume with the Fermi level tied to the conduction band's edge, in Å³", "methods_and_checks": ["Plane-wave PAW DFT, from supercells' stresses, with each method on its own lattice. Against measurements, and as a share of their mean size, HSE06 missed the volumes of 12 dopants in Si, Ge, GaAs and diamond by 20% on average, the pressure shifts of 16 levels in Si, Ge, GaAs and InP by 19%, and the traceless dipoles of 6 defects in Si and diamond by 26%, with every clear sign right. Most of those levels' shifts are largely the band's own. No other host was checked, and so no oxide or nitride."], "members": [{"member": "SiGe ordered as zinc blende", "HSE06": -24.5, "DD-r²SCAN": -23.3, "r²SCAN": -23.0}, {"member": "silicon", "HSE06": -29.3, "DD-r²SCAN": -28.5, "r²SCAN": -28.3}, {"member": "β-Si3N4", "HSE06": -9.2, "DD-r²SCAN": -8.8, "r²SCAN": -8.2}], "agreement": {"margin": 0.7, "all methods": {"on_each_member's_sign": {"agree": 3, "disagree": 0}, "on_each_pair's_order": {"agree": 3, "disagree": 0}}, "DD-r²SCAN against HSE06": {"on_each_member's_sign": {"agree": 3, "disagree": 0}, "on_each_pair's_order": {"agree": 3, "disagree": 0}, "mean_difference": 0.8, "mean_absolute_difference_as_percent_of_the_mean_size": 3.8, "mean_absolute_difference_in_changes_between_members_as_percent_of_their_mean_size": 4.0}, "r²SCAN against HSE06": {"on_each_member's_sign": {"agree": 3, "disagree": 0}, "on_each_pair's_order": {"agree": 3, "disagree": 0}, "mean_difference": 1.17, "mean_absolute_difference_as_percent_of_the_mean_size": 5.6, "mean_absolute_difference_in_changes_between_members_as_percent_of_their_mean_size": 2.5}}}]}